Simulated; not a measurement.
{"material": "Fm-3m LaS(100) on F-43m BN(100)", "family": "metals on semiconductors and insulators", "design": {"substrate": "BN F-43m", "film": "LaS", "fit": 1}, "method": "One abrupt interface between two stoichiometric slabs in vacuum, at 0 K, with the film strained to the substrate. Indices are on the axes of each space group's standard setting. Each crystal was relaxed beforehand in r²SCAN+rVV10 in VASP. The learned potential PET-MAD ranked its faces and endings, and with D3 chose the arrangement, and but for magnetic metals and some other magnets set the film's thinning and inner displacements and each slab's far face, which DFT holds as they are. r²SCAN+rVV10 in our DFT code (PAW, 480 eV, dipole correction) relaxed up to 6 Å on each side of the interface, and the same atoms of each slab alone, for up to three pairs of endings. The values are those of the pair with the highest work of separation less the cost of its two cuts, which is the potential's less what the bare slabs gain in DFT. Band edges are those of the unstrained bulk crystals in HSE06, plus any spin–orbit shift from r²SCAN in VASP, lined up by the atoms' potentials in each slab's middle, and followed to the interface along any field there.", "check_against_measurements": {"summary": "The barriers were compared with published measurements on 249 pairs, whatever face was measured and with a pair's two barriers related by its measured gap, and were 0.45 eV off for electrons and 0.53 for holes (root mean square), with the largest misses on wide gaps. Their differences between two substrates under one metal beat predicting none, though for electrons only narrowly without the gaps of over 5 eV, but those between two metals on one substrate didn't: they were 0.44 eV off against 0.38, though 70% of those measured at 0.2 eV or more had the right sign. The works were compared with those of 62 pairs, mostly from liquid drops on ceramics or glass and then raised by 28% (the median by which the solid metals' calculated surface energies exceed their liquids' measured surface tensions), and were 0.76 J/m² too high on average, most of all on nitrides, SiC and diamond, and their differences were worse than predicting none (1.04 against 0.54 J/m²). The dipole is unchecked. Where two metals' barriers were calculated to differ by 0.65 eV or more, the measured difference was typically a third of that, so a ranking of metals is the calculation's, and may not hold in real contacts. The 25 electron barriers that were calculated at 0.6 eV or less, with 1.5 eV or more for holes, were 0.5 eV too low on average. About a fifth of the library was added after this comparison: most of its magnets, ordered alloys and semimetals, every crystal of over 24 atoms, and those with Pr, Nd or a noble gas. Eleven electron barriers with those metals, seven of them Cr's, were then 0.77 eV off, or 0.43 without Cr on BN, which was 2.2 eV too low. Three more were stopped unfinished.", "properties": {"electron barrier": {"bar": "missed, with an error in a change of substrate of 0.63 eV, against a bar of 0.40 and 1.31 for predicting no change", "least_change_taken_as_resolved": "0.65 eV"}, "hole barrier": {"bar": "missed, with an error in a change of substrate of 0.80 eV, against a bar of 0.40 and 1.71 for predicting no change", "least_change_taken_as_resolved": "0.8 eV"}}, "failed": {"a barrier's change between two metals on one substrate": "an error of 0.44 eV, against a bar of 0.40 and 0.38 for predicting no change", "work of separation": "an error in a change of 1.04 J/m², against a bar of 0.45 and 0.54 for predicting no change"}}, "warnings": ["Nothing tests how far the two crystals would react in time, or whether this interface could be grown. Other faces, endings or oxygen contents can give very different values."], "caution": "Some of these results are doubtful; see the notes after them.", "substrate": {"formula": "BN", "space_group": "F-43m", "lattice_lengths_A": [3.611, 3.611, 3.611], "face": "(100)", "cells_in_the_ending": 2, "outer_planes_before_relaxing": "N, B₂ at 0.9 Å, N₂ at 1.8 Å, B₂ at 2.7 Å", "on_the_relaxed_bare_face": "each element's outermost atom lies at a depth of 0.0 Å for N and 0.9 Å for B", "hse06_gap_eV": 5.79, "r2scan_rvv10_gap_without_spin_orbit_coupling_eV": 4.96, "spin_orbit_coupling_included": false, "bare_ionisation_energy_eV": 10.17, "bare_electron_affinity_eV": 4.38}, "film": {"formula": "LaS", "space_group": "Fm-3m", "lattice_lengths_A": [5.866, 5.866, 5.866], "face": "(100)", "cells_in_the_ending": 1, "outer_planes_before_relaxing": "LaS, LaS at 2.9 Å", "on_the_relaxed_bare_face": "each element's outermost atom lies at a depth of 0.0 Å for S and 0.3 Å for La", "note": "The lattice lengths are the unstrained crystal's, and the bare levels the strained film's.", "bare_work_function_eV": 2.11}, "fit": "4 cells of LaS(100) on 10 of BN(100), with [01-1] along [02-1], in 65.2 Å² and 192 atoms; the film is strained by −2.7% and −2.7% in the plane and +1.0% along its normal", "values": {"electron_barrier_eV": 2.5, "hole_barrier_eV": 3.29, "work_of_separation_J_per_m2": 2.79, "shortest_distance_across_A": 2.29, "interface_dipole_eV": -4.77}, "standard_errors": {}, "definitions": {"electron_barrier_eV": "The substrate's conduction edge less the Fermi level.", "hole_barrier_eV": "The Fermi level less the substrate's valence edge.", "work_of_separation_J_per_m2": "The energy to part the interface into two relaxed slabs, with the film still strained.", "shortest_distance_across_A": "The shortest distance between an atom of the substrate and one of the film.", "interface_dipole_eV": "How far joining raises the film's levels against the substrate's, from where a common vacuum level puts them."}, "search": ["the learned potential PET-MAD, with D3's dispersion, relaxed 32 placings of 2 pairs of endings, and has a work of separation of 2.65 J/m² for this one", "BN(100) is made neutral by a partly filled outer plane, and ends, before relaxing and in 2 cells of its face, in N, B₂ at 0.9 Å, N₂ at 1.8 Å, B₂ at 2.7 Å", "LaS ends, before relaxing and in one cell of its face, in LaS, LaS at 2.9 Å"], "other_endings": ["in the same DFT with BN ending in B, N₂ at 0.9 Å, B₂ at 1.8 Å, N₂ at 2.7 Å, which ranks 1.38 J/m² behind: electron barrier 3.62 eV, hole barrier 2.17 eV, dipole −2.05 eV and work of separation 1.38 J/m², with a bare ionisation energy of 6.33 eV for BN and S–B nearest across (its joined cell's furthest atom, of La, moved 1.41 Å; less sure, for a rearranged joined cell)"], "bonding": "shortest distance across 2.29 Å (La–N, the film's atom first); contacts within 1.17 times their covalent radii and 0.7 Å of both atoms' shortest: La–N 12.3 per nm² at 2.29–2.82 Å, La–B 7.7 per nm² at 2.74–3.09 Å", "structure": {"cell_A": [[-2.553, 7.659, 0.0], [-7.659, -2.553, 0.0], [0.0, 0.0, 40.32]], "symbols": "N B B N N B B N N B B N N B B N N B B N N B B N N B B N N B B N N B B N N B B N N B B N N B B N N B B N N B B N N B B N N B B N N B B N N B B N N B B N N B B N N B B N N B B N N B B N N B B N N B B N N B B N N B B N N B B N N B B N N B B N N B B N N B B N N B B N N B B N N B B N N B B N N B B N N B B N N B B N N B B N La S La S La S La S La S La S La S La S La S La S La S La S La S La S La S La S", "substrate_atoms": 160, "positions_from_the_learned_potential_A": [[-5.11, 3.83, 7.11], [-6.1, 3.83, 8.07], [-6.67, 1.28, 8.07], [-6.38, 2.55, 8.89], [-3.83, 2.55, 8.89], [-5.11, 0.02, 9.81], [-5.11, 2.53, 9.81], [-5.11, 3.83, 10.7], [-5.11, 1.28, 10.7], [-6.38, 3.83, 11.6], [-6.38, 1.28, 11.6], [-6.38, 2.55, 12.51], [-3.83, 2.55, 12.51], [-5.11, 0.0, 13.41], [-5.11, 2.55, 13.41], [-5.11, 3.83, 14.31], [-5.11, 1.28, 14.31], [-3.83, 1.28, 15.22], [-6.38, 1.28, 15.22], [-6.38, 2.55, 16.12], [-3.83, 2.55, 16.12], [-5.11, -0.0, 17.02], [-5.11, 2.55, 17.02], [-5.1, 3.82, 17.92], [-5.1, 1.28, 17.97], [-3.8, 1.31, 18.86], [-6.39, 1.3, 18.84], [-6.4, 2.58, 19.74], [-3.79, 2.61, 19.77], [-5.1, 0.4, 20.59], [-5.09, 2.77, 20.69], [-5.09, 1.43, 21.55], [-5.11, -1.27, 7.11], [-6.1, -1.28, 8.07], [-9.22, 3.83, 8.07], [-8.94, 5.11, 8.89], [-6.38, 5.11, 8.89], [-7.66, 2.57, 9.81], [-7.66, 5.09, 9.81], [-5.11, -1.28, 10.7], [-7.66, 3.83, 10.7], [-6.38, -1.28, 11.6], [-8.94, 3.83, 11.6], [-8.94, 5.11, 12.51], [-6.38, 5.11, 12.51], [-7.66, 2.55, 13.41], [-7.66, 5.11, 13.41], [-5.11, -1.28, 14.31], [-7.66, 3.83, 14.31], [-6.38, 3.83, 15.22], [-8.94, 3.83, 15.22], [-8.94, 5.11, 16.12], [-6.38, 5.11, 16.12], [-7.66, 2.55, 17.02], [-7.66, 5.11, 17.02], [-5.11, -1.27, 17.93], [-7.66, 3.83, 17.89], [-6.39, 3.83, 18.77], [-8.94, 3.84, 18.76], [-8.95, 5.12, 19.71], [-6.42, 5.09, 19.7], [-7.67, 2.86, 20.49], [-7.69, 4.85, 20.45], [-7.73, 3.88, 21.51], [-7.66, 1.28, 7.11], [-8.66, 1.28, 8.07], [-1.56, 1.28, 8.07], [-1.28, 2.55, 8.89], [-6.38, 0.0, 8.89], [-7.66, -2.53, 9.81], [-7.66, -0.02, 9.81], [-7.66, 1.28, 10.7], [-7.66, -1.28, 10.7], [-1.28, 3.83, 11.6], [-1.28, 1.28, 11.6], [-1.28, 2.55, 12.51], [-6.38, 0.0, 12.51], [-7.66, -2.55, 13.41], [-7.66, 0.0, 13.41], [-7.66, 1.28, 14.31], [-7.66, -1.28, 14.31], [-6.38, -1.28, 15.22], [-1.28, 1.28, 15.22], [-1.28, 2.55, 16.12], [-6.38, 0.0, 16.12], [-2.55, 7.66, 17.02], [-7.66, -0.0, 17.02], [-7.64, 1.27, 17.93], [-7.67, -1.28, 17.95], [-6.37, -1.28, 18.81], [-1.32, 1.25, 18.83], [-1.27, 2.55, 19.77], [-6.38, 0.0, 19.82], [-2.58, 7.61, 20.59], [-7.67, -0.38, 20.56], [-7.76, -1.4, 21.55], [-2.56, 6.39, 7.11], [-3.55, 6.38, 8.07], [-4.12, 3.83, 8.07], [-3.83, 5.11, 8.89], [-8.94, 2.55, 8.89], [-2.55, 2.57, 9.81], [-2.55, 5.09, 9.81], [-2.55, 6.38, 10.7], [-2.55, 3.83, 10.7], [-3.83, 6.38, 11.6], [-3.83, 3.83, 11.6], [-3.83, 5.11, 12.51], [-8.94, 2.55, 12.51], [-2.55, 2.55, 13.41], [-2.55, 5.11, 13.41], [-2.55, 6.38, 14.31], [-2.55, 3.83, 14.31], [-1.28, 3.83, 15.22], [-3.83, 3.83, 15.22], [-3.83, 5.11, 16.12], [-8.94, 2.55, 16.12], [-2.55, 2.55, 17.02], [-2.55, 5.11, 17.02], [-2.56, 6.38, 17.92], [-2.53, 3.82, 17.92], [-8.9, 1.29, 18.79], [-3.81, 3.84, 18.79], [-3.82, 5.08, 19.69], [-8.91, 2.57, 19.68], [-2.52, 2.96, 20.56], [-2.53, 5.13, 20.54], [-2.4, 3.97, 21.55], [-2.56, 1.28, 7.11], [-3.55, 1.28, 8.07], [-4.12, -1.28, 8.07], [-3.83, -0.0, 8.89], [-1.28, 0.0, 8.89], [-5.11, 5.13, 9.81], [-2.55, -0.02, 9.81], [-2.55, 1.28, 10.7], [-5.11, 6.38, 10.7], [-3.83, 1.28, 11.6], [-3.83, -1.28, 11.6], [-3.83, 0.0, 12.51], [-1.28, 0.0, 12.51], [-5.11, 5.11, 13.41], [-2.55, 0.0, 13.41], [-2.55, 1.28, 14.31], [-5.11, 6.38, 14.31], [-3.83, 6.38, 15.22], [-3.83, -1.28, 15.22], [-3.83, 0.0, 16.12], [-1.28, 0.0, 16.12], [-5.11, 5.11, 17.02], [-2.55, -0.0, 17.02], [-2.56, 1.28, 17.94], [-5.12, 6.38, 17.93], [-3.85, 6.34, 18.8], [-6.41, 6.37, 18.82], [-3.83, -0.0, 19.82], [-1.32, -0.05, 19.74], [-5.09, 4.92, 20.61], [-2.56, -0.43, 20.58], [-5.11, 6.19, 21.55], [-7.44, 2.32, 32.95], [-1.06, 2.32, 33.21], [-1.06, 2.32, 30.12], [-7.44, 2.32, 30.11], [-7.45, 2.33, 27.15], [-1.05, 2.32, 27.09], [-1.11, 2.39, 23.37], [-7.51, 2.27, 24.26], [-6.17, -1.51, 32.95], [-2.34, 6.15, 33.21], [-2.33, 6.15, 30.12], [-6.17, -1.51, 30.11], [-6.17, -1.53, 27.13], [-2.34, 6.15, 27.14], [-2.38, 6.17, 22.97], [-6.07, -1.56, 24.25], [-3.61, 3.59, 32.95], [-4.89, 1.04, 33.21], [-4.89, 1.04, 30.12], [-3.61, 3.6, 30.11], [-3.61, 3.6, 27.18], [-4.89, 1.04, 27.07], [-4.9, 1.02, 23.8], [-3.68, 3.61, 24.33], [-2.34, -0.24, 32.95], [-6.16, 4.87, 33.21], [-6.16, 4.87, 30.12], [-2.34, -0.23, 30.11], [-2.33, -0.23, 27.16], [-6.16, 4.87, 27.12], [-6.08, 4.82, 23.21], [-2.27, -0.14, 24.3]], "relaxed_positions_A": [[-5.11, 3.83, 7.11], [-6.1, 3.83, 8.07], [-6.67, 1.28, 8.07], [-6.38, 2.55, 8.89], [-3.83, 2.55, 8.89], [-5.11, 0.02, 9.81], [-5.11, 2.53, 9.81], [-5.11, 3.83, 10.7], [-5.11, 1.28, 10.7], [-6.38, 3.83, 11.6], [-6.38, 1.28, 11.6], [-6.38, 2.55, 12.51], [-3.83, 2.55, 12.51], [-5.11, 0.0, 13.41], [-5.11, 2.55, 13.41], [-5.11, 3.83, 14.31], [-5.11, 1.28, 14.31], [-3.83, 1.28, 15.22], [-6.38, 1.28, 15.22], [-6.38, 2.55, 16.12], [-3.83, 2.55, 16.12], [-5.11, 0.0, 17.02], [-5.11, 2.55, 17.02], [-5.1, 3.83, 17.9], [-5.1, 1.28, 17.96], [-3.8, 1.32, 18.86], [-6.39, 1.3, 18.87], [-6.39, 2.58, 19.75], [-3.79, 2.62, 19.75], [-5.09, 0.37, 20.58], [-5.09, 2.72, 20.68], [-5.02, 1.4, 21.54], [-5.11, -1.27, 7.11], [-6.1, -1.28, 8.07], [-9.22, 3.83, 8.07], [-8.94, 5.11, 8.89], [-6.38, 5.11, 8.89], [-7.66, 2.57, 9.81], [-7.66, 5.09, 9.81], [-5.11, -1.28, 10.7], [-7.66, 3.83, 10.7], [-6.38, -1.28, 11.6], [-8.94, 3.83, 11.6], [-8.94, 5.11, 12.51], [-6.38, 5.11, 12.51], [-7.66, 2.55, 13.41], [-7.66, 5.11, 13.41], [-5.11, -1.28, 14.31], [-7.66, 3.83, 14.31], [-6.38, 3.83, 15.22], [-8.94, 3.83, 15.22], [-8.94, 5.11, 16.12], [-6.38, 5.11, 16.12], [-7.66, 2.55, 17.02], [-7.66, 5.11, 17.02], [-5.11, -1.27, 17.93], [-7.66, 3.83, 17.9], [-6.39, 3.81, 18.79], [-8.94, 3.82, 18.78], [-8.95, 5.1, 19.71], [-6.41, 5.08, 19.7], [-7.67, 2.73, 20.61], [-7.7, 4.8, 20.49], [-7.73, 3.88, 21.57], [-7.66, 1.28, 7.11], [-8.66, 1.28, 8.07], [-1.56, 1.28, 8.07], [-1.28, 2.55, 8.89], [-6.38, 0.0, 8.89], [-7.66, -2.53, 9.81], [-7.66, -0.02, 9.81], [-7.66, 1.28, 10.7], [-7.66, -1.28, 10.7], [-1.28, 3.83, 11.6], [-1.28, 1.28, 11.6], [-1.28, 2.55, 12.51], [-6.38, 0.0, 12.51], [-7.66, -2.55, 13.41], [-7.66, 0.0, 13.41], [-7.66, 1.28, 14.31], [-7.66, -1.28, 14.31], [-6.38, -1.28, 15.22], [-1.28, 1.28, 15.22], [-1.28, 2.55, 16.12], [-6.38, 0.0, 16.12], [-2.55, 7.66, 17.02], [-7.66, 0.0, 17.02], [-7.64, 1.27, 17.93], [-7.66, -1.27, 17.95], [-6.37, -1.27, 18.85], [-1.31, 1.27, 18.85], [-1.27, 2.55, 19.76], [-6.36, -0.01, 19.81], [-2.59, 7.65, 20.59], [-7.66, -0.2, 20.68], [-7.77, -1.44, 21.57], [-2.56, 6.39, 7.11], [-3.55, 6.38, 8.07], [-4.12, 3.83, 8.07], [-3.83, 5.11, 8.89], [-8.94, 2.55, 8.89], [-2.55, 2.57, 9.81], [-2.55, 5.09, 9.81], [-2.55, 6.38, 10.7], [-2.55, 3.83, 10.7], [-3.83, 6.38, 11.6], [-3.83, 3.83, 11.6], [-3.83, 5.11, 12.51], [-8.94, 2.55, 12.51], [-2.55, 2.55, 13.41], [-2.55, 5.11, 13.41], [-2.55, 6.38, 14.31], [-2.55, 3.83, 14.31], [-1.28, 3.83, 15.22], [-3.83, 3.83, 15.22], [-3.83, 5.11, 16.12], [-8.94, 2.55, 16.12], [-2.55, 2.55, 17.02], [-2.55, 5.11, 17.02], [-2.56, 6.38, 17.91], [-2.54, 3.83, 17.91], [-8.9, 1.29, 18.82], [-3.82, 3.85, 18.79], [-3.83, 5.09, 19.68], [-8.92, 2.57, 19.69], [-2.52, 2.97, 20.55], [-2.55, 5.12, 20.57], [-2.44, 3.97, 21.57], [-2.56, 1.28, 7.11], [-3.55, 1.28, 8.07], [-4.12, -1.28, 8.07], [-3.83, 0.0, 8.89], [-1.28, 0.0, 8.89], [-5.11, 5.13, 9.81], [-2.55, -0.02, 9.81], [-2.55, 1.28, 10.7], [-5.11, 6.38, 10.7], [-3.83, 1.28, 11.6], [-3.83, -1.28, 11.6], [-3.83, 0.0, 12.51], [-1.28, 0.0, 12.51], [-5.11, 5.11, 13.41], [-2.55, 0.0, 13.41], [-2.55, 1.28, 14.31], [-5.11, 6.38, 14.31], [-3.83, 6.38, 15.22], [-3.83, -1.28, 15.22], [-3.83, 0.0, 16.12], [-1.28, 0.0, 16.12], [-5.11, 5.11, 17.02], [-2.55, 0.0, 17.02], [-2.56, 1.28, 17.93], [-5.12, 6.38, 17.92], [-3.84, 6.35, 18.8], [-6.41, 6.36, 18.83], [-3.82, -0.01, 19.8], [-1.32, -0.04, 19.73], [-5.09, 4.96, 20.61], [-2.55, -0.4, 20.57], [-5.11, 6.22, 21.54], [-7.44, 2.51, 32.94], [-1.06, 2.51, 33.21], [-1.06, 2.51, 30.12], [-7.44, 2.51, 30.11], [-7.46, 2.51, 27.18], [-1.05, 2.51, 27.13], [-1.06, 2.58, 23.24], [-7.51, 2.46, 24.34], [-6.16, -1.32, 32.94], [-2.33, 6.34, 33.21], [-2.33, 6.34, 30.12], [-6.17, -1.32, 30.11], [-6.16, -1.33, 27.15], [-2.33, 6.34, 27.17], [-2.38, 6.37, 23.01], [-6.06, -1.36, 24.29], [-3.61, 3.79, 32.94], [-4.89, 1.24, 33.21], [-4.89, 1.23, 30.12], [-3.61, 3.79, 30.11], [-3.61, 3.8, 27.2], [-4.89, 1.23, 27.08], [-4.9, 1.25, 23.83], [-3.67, 3.84, 24.38], [-2.33, -0.04, 32.94], [-6.16, 5.07, 33.21], [-6.16, 5.06, 30.12], [-2.34, -0.04, 30.11], [-2.32, -0.04, 27.15], [-6.16, 5.06, 27.13], [-6.13, 4.96, 23.26], [-2.29, 0.04, 24.3]], "largest_force_eV_per_A": 0.103}, "notes_on_the_results": {"known_limit": "Against measurements of liquid metals on crystals with a gap, this method's works of separation did worse than predicting no change. They are those of ideal, clean faces, and can be many times the measured ones, above all on diamond, SiC and nitrides. Our DFT code often warns that a k-mesh, which is shifted off Γ, lacks the crystal's symmetry. For 107 bulk crystals with that warning, the HSE06 gaps were within 0.1 eV of VASP's. Its effect on the slabs is untested. ", "warnings": ["Alone, the slab of BN has states deep in its gap, as a face that isn't fully reconstructed does. Its bare levels, the dipole and the work may therefore be far from a real surface's, and so may the line-up where the crystals hardly bond."]}, "run_times": ["structure search with the learned potential PET-MAD and D3 (192 atoms): 632 s on 16 vCPUs (Intel Xeon).", "r²SCAN+rVV10 potentials and edges of a bulk crystal in our DFT code (2 atoms): 5 s on 16 vCPUs (AMD EPYC).", "HSE06 band edges of a bulk crystal in our DFT code (2 atoms): 6 s on 16 vCPUs (AMD EPYC).", "r²SCAN+rVV10 relaxation of a slab in our DFT code, 8 runs (32 to 192 atoms): 27 to 725 s each on 16 vCPUs (AMD EPYC, Intel Xeon).", "r²SCAN+rVV10 single point of a slab in our DFT code, 5 runs (32 to 192 atoms): 27 to 304 s each on 16 vCPUs (AMD EPYC, Intel Xeon)."]}